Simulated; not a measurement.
{"material": "Fd-3m LaPt₂(110) on Fd-3m MgSc₂S₄(110)", "family": "metals on semiconductors and insulators", "design": {"substrate": "MgSc2S4", "film": "LaPt2", "fit": 1}, "method": "One abrupt interface between two stoichiometric slabs in vacuum, at 0 K, with the film strained to the substrate. Indices are on the axes of each space group's standard setting. Each crystal was relaxed beforehand in r²SCAN+rVV10 in VASP. The learned potential PET-MAD ranked its faces and endings, and with D3 chose the arrangement, and but for magnetic metals and some other magnets set the film's thinning and inner displacements and each slab's far face, which DFT holds as they are. r²SCAN+rVV10 in our DFT code (PAW, 480 eV, dipole correction) relaxed up to 6 Å on each side of the interface, and the same atoms of each slab alone, for up to three pairs of endings. The values are those of the pair with the highest work of separation less the cost of its two cuts, which is the potential's less what the bare slabs gain in DFT. Band edges are those of the unstrained bulk crystals in HSE06, plus any spin–orbit shift from r²SCAN in VASP, lined up by the atoms' potentials in each slab's middle, and followed to the interface along any field there.", "check_against_measurements": {"summary": "The barriers were compared with published measurements on 249 pairs, whatever face was measured and with a pair's two barriers related by its measured gap, and were 0.45 eV off for electrons and 0.53 for holes (root mean square), with the largest misses on wide gaps. Their differences between two substrates under one metal beat predicting none, though for electrons only narrowly without the gaps of over 5 eV, but those between two metals on one substrate didn't: they were 0.44 eV off against 0.38, though 70% of those measured at 0.2 eV or more had the right sign. The works were compared with those of 62 pairs, mostly from liquid drops on ceramics or glass and then raised by 28% (the median by which the solid metals' calculated surface energies exceed their liquids' measured surface tensions), and were 0.76 J/m² too high on average, most of all on nitrides, SiC and diamond, and their differences were worse than predicting none (1.04 against 0.54 J/m²). The dipole is unchecked. Where two metals' barriers were calculated to differ by 0.65 eV or more, the measured difference was typically a third of that, so a ranking of metals is the calculation's, and may not hold in real contacts. The 25 electron barriers that were calculated at 0.6 eV or less, with 1.5 eV or more for holes, were 0.5 eV too low on average. About a fifth of the library was added after this comparison: most of its magnets, ordered alloys and semimetals, every crystal of over 24 atoms, and those with Pr, Nd or a noble gas. Eleven electron barriers with those metals, seven of them Cr's, were then 0.77 eV off, or 0.43 without Cr on BN, which was 2.2 eV too low. Three more were stopped unfinished.", "properties": {"electron barrier": {"bar": "missed, with an error in a change of substrate of 0.63 eV, against a bar of 0.40 and 1.31 for predicting no change", "least_change_taken_as_resolved": "0.65 eV"}, "hole barrier": {"bar": "missed, with an error in a change of substrate of 0.80 eV, against a bar of 0.40 and 1.71 for predicting no change", "least_change_taken_as_resolved": "0.8 eV"}}, "failed": {"a barrier's change between two metals on one substrate": "an error of 0.44 eV, against a bar of 0.40 and 0.38 for predicting no change", "work of separation": "an error in a change of 1.04 J/m², against a bar of 0.45 and 0.54 for predicting no change"}}, "known_limit": "Against measurements of liquid metals on crystals with a gap, this method's works of separation did worse than predicting no change. They are those of ideal, clean faces, and can be many times the measured ones, above all on diamond, SiC and nitrides. Our DFT code often warns that a k-mesh, which is shifted off Γ, lacks the crystal's symmetry. For 107 bulk crystals with that warning, the HSE06 gaps were within 0.1 eV of VASP's. Its effect on the slabs is untested.", "warnings": ["Nothing tests how far the two crystals would react in time, or whether this interface could be grown. Other faces, endings or oxygen contents can give very different values."], "caution": "Some of these results are doubtful; see the notes after them.", "substrate": {"formula": "MgSc2S4", "space_group": "Fd-3m", "lattice_lengths_A": [10.634, 10.634, 10.634], "face": "(110)", "cells_in_the_ending": 1, "outer_planes_before_relaxing": "ScS₂, Mg₂Sc₂S₄ at 2.0 Å (the cut goes through a plane of Sc₂S₄, and leaves it partly filled, with ScS₂)", "on_the_relaxed_bare_face": "each element's outermost atom lies at a depth of 0.0 Å for S, 0.5 Å for Sc and 1.8 Å for Mg", "hse06_gap_eV": 2.61, "r2scan_rvv10_gap_without_spin_orbit_coupling_eV": 1.96, "spin_orbit_coupling_included": false, "bare_ionisation_energy_eV": 6.82, "bare_electron_affinity_eV": 4.22}, "film": {"formula": "LaPt2", "space_group": "Fd-3m", "lattice_lengths_A": [7.801, 7.801, 7.801], "face": "(110)", "cells_in_the_ending": 1, "outer_planes_before_relaxing": "Pt, La₂Pt₂ at 1.4 Å, Pt₂ at 2.8 Å (the cut goes through a plane of Pt₂, and leaves it partly filled, with Pt)", "on_the_relaxed_bare_face": "each element's outermost atom lies at a depth of 0.0 Å for La and 0.9 Å for Pt", "note": "The lattice lengths are the unstrained crystal's, and the bare levels the strained film's.", "bare_work_function_eV": 2.9}, "fit": "2 cells of LaPt₂(110) on 1 of MgSc₂S₄(110), with [001] along [1-10], in 80.0 Å² and 130 atoms; the film is strained by −3.6% and −3.6% in the plane and +4.5% along its normal", "values": {"electron_barrier_eV": 0.47, "hole_barrier_eV": 2.14, "work_of_separation_J_per_m2": 1.88, "shortest_distance_across_A": 2.66, "interface_dipole_eV": -1.79}, "standard_errors": {}, "definitions": {"electron_barrier_eV": "The substrate's conduction edge less the Fermi level.", "hole_barrier_eV": "The Fermi level less the substrate's valence edge.", "work_of_separation_J_per_m2": "The energy to part the interface into two relaxed slabs, with the film still strained.", "shortest_distance_across_A": "The shortest distance between an atom of the substrate and one of the film.", "interface_dipole_eV": "How far joining raises the film's levels against the substrate's, from where a common vacuum level puts them."}, "search": ["the learned potential PET-MAD, with D3's dispersion, relaxed 30 placings of 3 pairs of endings, and has a work of separation of 2.11 J/m² for this one", "MgSc₂S₄ ends, before relaxing and in one cell of its face, in ScS₂, Mg₂Sc₂S₄ at 2.0 Å (the cut goes through a plane of Sc₂S₄, and leaves it partly filled, with ScS₂)", "LaPt₂ ends, before relaxing and in one cell of its face, in Pt, La₂Pt₂ at 1.4 Å, Pt₂ at 2.8 Å (the cut goes through a plane of Pt₂, and leaves it partly filled, with Pt)"], "other_endings": ["in the same DFT with LaPt₂ ending in La₂Pt₂, Pt₂ at 1.4 Å, La₂Pt₂ at 2.8 Å, which ranks 0.23 J/m² behind: electron barrier −0.02 eV, hole barrier 2.63 eV, dipole −1.51 eV and work of separation 1.65 J/m², with a bare work function of 2.68 eV for LaPt₂ and Pt–Sc nearest across (its joined cell's furthest atom, of La, moved 3.77 Å; less sure, for charge in r²SCAN's own bands, a negative barrier, a rearranged joined cell, the start of a reaction or of mixing and a slab that may have changed form)", "in the same DFT with LaPt₂ ending in Pt₂, La₂Pt₂ at 1.4 Å, Pt₂ at 2.8 Å, which ranks 0.35 J/m² behind: electron barrier 0.37 eV, hole barrier 2.23 eV, dipole −1.52 eV and work of separation 1.52 J/m², with a bare work function of 3.06 eV for LaPt₂ and Pt–S nearest across (its joined cell's furthest atom, of La, moved 2.04 Å; less sure, for a rearranged joined cell and a rearranged bare slab)"], "bonding": "shortest distance across 2.66 Å (Pt–Mg, the film's atom first); contacts within 1.17 times their covalent radii and 0.7 Å of both atoms' shortest: Pt–Mg 1.3 per nm² at 2.66 Å, La–S 7.5 per nm² at 2.75–3.39 Å, Pt–Sc 6.3 per nm² at 2.75–3.12 Å, Pt–S 1.3 per nm² at 2.79 Å", "structure": {"cell_A": [[7.52, 0.0, 0.0], [0.0, 10.634, 0.0], [0.0, 0.0, 48.0]], "symbols": "S Sc S Mg Mg Sc Sc S S S S S S Sc Sc S S Mg Mg Sc Sc S S S S S S Sc Sc S S Mg Mg Sc Sc S S S S S S Sc Sc S S Mg Mg Sc Sc S S S S S S Sc Sc S S Mg Mg Sc Sc S S S S S Sc S Pt La La Pt Pt Pt Pt La La Pt Pt Pt Pt La La Pt Pt Pt Pt La La Pt Pt Pt Pt La La Pt Pt Pt Pt La La Pt Pt Pt Pt La La Pt Pt Pt Pt La La Pt Pt Pt Pt La La Pt Pt Pt Pt La La Pt Pt Pt", "substrate_atoms": 70, "positions_from_the_learned_potential_A": [[3.78, 6.37, 7.26], [3.76, 4.11, 7.78], [3.76, 1.55, 7.59], [3.76, 7.93, 9.09], [7.52, 5.18, 9.66], [2.06, 1.17, 9.43], [5.46, 1.18, 9.43], [5.6, 3.83, 9.39], [5.71, 9.4, 9.34], [1.92, 3.83, 9.39], [1.8, 9.39, 9.33], [3.76, 1.48, 11.21], [0.0, 1.29, 10.99], [0.0, 9.35, 11.1], [3.76, 4.07, 11.29], [3.76, 6.58, 11.31], [7.52, 6.78, 11.35], [0.0, 2.66, 13.1], [3.76, 0.0, 13.1], [5.64, 6.65, 13.1], [1.88, 6.65, 13.1], [1.77, 9.23, 13.1], [1.99, 4.07, 13.1], [5.75, 9.23, 13.1], [5.53, 4.07, 13.1], [0.0, 6.72, 14.86], [3.76, 6.57, 14.86], [3.76, 3.99, 14.98], [0.0, 9.3, 14.98], [0.0, 1.25, 15.09], [3.76, 1.41, 15.09], [3.76, 7.98, 16.86], [0.0, 5.32, 16.86], [1.88, 1.33, 16.86], [5.64, 1.33, 16.86], [5.53, 3.91, 16.86], [5.75, 9.38, 16.86], [1.99, 3.91, 16.86], [1.77, 9.38, 16.86], [3.76, 1.41, 18.62], [0.0, 1.25, 18.62], [0.0, 9.3, 18.74], [3.76, 3.99, 18.74], [3.76, 6.57, 18.85], [0.0, 6.72, 18.85], [7.51, 2.67, 20.59], [3.76, 0.05, 20.64], [5.63, 6.64, 20.59], [1.87, 6.64, 20.59], [1.78, 9.23, 20.63], [1.98, 4.07, 20.64], [5.75, 9.23, 20.55], [5.5, 4.06, 20.66], [7.51, 6.78, 22.39], [3.73, 6.52, 22.33], [3.73, 3.99, 22.5], [7.5, 9.34, 22.41], [0.02, 1.28, 22.62], [3.63, 1.46, 22.66], [3.52, 8.02, 24.17], [0.05, 5.55, 24.48], [1.74, 1.29, 24.46], [5.63, 1.37, 24.31], [5.65, 3.9, 24.35], [5.41, 9.5, 23.88], [1.95, 3.91, 24.63], [1.57, 9.36, 24.59], [3.81, 1.46, 26.07], [3.99, 4.07, 26.23], [4.15, 6.67, 26.08], [0.25, 6.38, 40.74], [3.14, 6.38, 40.65], [0.64, 3.72, 39.8], [5.37, 5.03, 39.57], [5.37, 7.73, 39.57], [3.23, 3.72, 38.6], [7.19, 6.37, 38.12], [6.26, 3.72, 36.79], [4.17, 6.38, 37.03], [1.58, 7.72, 36.81], [1.58, 5.03, 36.81], [7.23, 6.37, 35.39], [3.48, 3.71, 35.39], [2.58, 6.37, 33.95], [0.61, 3.72, 33.95], [5.35, 5.05, 33.95], [5.36, 7.7, 33.95], [3.51, 3.69, 32.51], [7.28, 6.33, 32.59], [6.47, 3.66, 30.88], [4.34, 6.32, 31.11], [1.62, 7.69, 31.2], [1.65, 5.03, 31.06], [7.21, 6.31, 29.8], [2.87, 3.76, 28.96], [2.25, 6.74, 28.17], [0.38, 3.61, 27.29], [5.23, 4.93, 28.53], [5.23, 7.59, 28.47], [7.19, 6.26, 27.01], [0.25, 1.06, 40.74], [3.14, 1.06, 40.65], [0.64, 9.04, 39.8], [5.37, 10.35, 39.57], [5.37, 2.41, 39.57], [3.23, 9.04, 38.6], [7.19, 1.06, 38.12], [6.26, 9.03, 36.79], [4.17, 1.06, 37.03], [1.58, 2.4, 36.81], [1.58, 10.35, 36.81], [7.23, 1.06, 35.39], [3.48, 9.03, 35.39], [2.58, 1.06, 33.95], [0.61, 9.03, 33.95], [5.35, 10.36, 33.95], [5.36, 2.39, 33.95], [3.51, 9.05, 32.55], [7.25, 1.1, 32.53], [6.53, 9.05, 30.79], [4.32, 1.14, 30.99], [1.65, 2.39, 30.98], [1.61, 10.38, 31.17], [7.23, 1.14, 29.59], [3.42, 9.03, 29.76], [2.22, 0.44, 28.12], [6.7, 8.86, 26.18], [5.33, 10.27, 28.39], [5.06, 2.27, 28.22], [7.17, 1.0, 26.76]], "relaxed_positions_A": [[3.78, 6.37, 7.26], [3.76, 4.11, 7.78], [3.76, 1.55, 7.59], [3.76, 7.93, 9.09], [7.52, 5.18, 9.66], [2.06, 1.17, 9.43], [5.46, 1.18, 9.43], [5.6, 3.83, 9.39], [5.71, 9.4, 9.34], [1.92, 3.83, 9.39], [1.8, 9.39, 9.33], [3.76, 1.48, 11.21], [0.0, 1.29, 10.99], [0.0, 9.35, 11.1], [3.76, 4.07, 11.29], [3.76, 6.58, 11.31], [7.52, 6.78, 11.35], [0.0, 2.66, 13.1], [3.76, 0.0, 13.1], [5.64, 6.65, 13.1], [1.88, 6.65, 13.1], [1.77, 9.23, 13.1], [1.99, 4.07, 13.1], [5.75, 9.23, 13.1], [5.53, 4.07, 13.1], [0.0, 6.72, 14.86], [3.76, 6.57, 14.86], [3.76, 3.99, 14.98], [0.0, 9.3, 14.98], [0.0, 1.25, 15.09], [3.76, 1.41, 15.09], [3.76, 7.98, 16.86], [0.0, 5.32, 16.86], [1.88, 1.33, 16.86], [5.64, 1.33, 16.86], [5.53, 3.91, 16.86], [5.75, 9.38, 16.86], [1.99, 3.91, 16.86], [1.77, 9.38, 16.86], [3.76, 1.41, 18.62], [0.0, 1.25, 18.62], [0.0, 9.3, 18.74], [3.76, 3.99, 18.74], [3.76, 6.57, 18.85], [0.0, 6.72, 18.85], [7.51, 2.69, 20.6], [3.76, 0.04, 20.66], [5.63, 6.64, 20.61], [1.87, 6.64, 20.6], [1.78, 9.23, 20.62], [1.99, 4.07, 20.64], [5.74, 9.23, 20.54], [5.49, 4.06, 20.65], [7.51, 6.76, 22.39], [3.73, 6.53, 22.33], [3.72, 3.99, 22.56], [7.49, 9.34, 22.43], [0.03, 1.27, 22.59], [3.63, 1.48, 22.63], [3.51, 8.02, 24.21], [0.06, 5.58, 24.53], [1.74, 1.28, 24.48], [5.64, 1.37, 24.29], [5.66, 3.91, 24.34], [5.41, 9.49, 23.88], [1.96, 3.91, 24.64], [1.53, 9.35, 24.54], [3.82, 1.4, 26.03], [4.02, 4.02, 26.28], [4.14, 6.64, 26.07], [0.27, 6.38, 40.78], [3.16, 6.38, 40.69], [0.66, 3.73, 39.84], [5.39, 5.03, 39.61], [5.39, 7.74, 39.61], [3.25, 3.72, 38.64], [7.21, 6.38, 38.15], [6.27, 3.72, 36.83], [4.19, 6.38, 37.07], [1.6, 7.72, 36.85], [1.6, 5.03, 36.85], [7.25, 6.38, 35.43], [3.5, 3.72, 35.43], [2.6, 6.38, 33.99], [0.63, 3.72, 33.99], [5.37, 5.05, 33.99], [5.38, 7.71, 33.98], [3.51, 3.7, 32.54], [7.31, 6.34, 32.65], [6.46, 3.68, 30.91], [4.35, 6.32, 31.17], [1.63, 7.7, 31.25], [1.65, 5.04, 31.07], [7.2, 6.34, 29.87], [2.91, 3.75, 29.01], [2.25, 6.75, 28.2], [0.44, 3.61, 27.34], [5.28, 4.94, 28.55], [5.22, 7.57, 28.54], [7.19, 6.26, 27.07], [0.27, 1.07, 40.78], [3.16, 1.06, 40.69], [0.66, 9.04, 39.84], [5.39, 10.35, 39.61], [5.39, 2.42, 39.61], [3.25, 9.04, 38.64], [7.21, 1.06, 38.15], [6.27, 9.04, 36.83], [4.19, 1.06, 37.07], [1.6, 2.41, 36.85], [1.6, 10.35, 36.85], [7.25, 1.06, 35.43], [3.5, 9.04, 35.43], [2.6, 1.06, 33.99], [0.63, 9.04, 33.99], [5.37, 10.37, 33.99], [5.38, 2.39, 33.98], [3.53, 9.05, 32.59], [7.28, 1.11, 32.6], [6.51, 9.05, 30.85], [4.36, 1.15, 31.07], [1.66, 2.39, 31.0], [1.63, 10.39, 31.23], [7.24, 1.11, 29.68], [3.42, 9.05, 29.8], [2.26, 0.52, 28.19], [6.69, 8.87, 26.23], [5.35, 10.27, 28.47], [5.13, 2.27, 28.34], [7.17, 1.02, 26.78]], "largest_force_eV_per_A": 0.048}, "notes_on_the_results": {"warnings": ["MgSc₂S₄'s bare levels, and so the dipole, are those of its partly filled plane, and may be far from a real surface's. So may the line-up, where the crystals hardly bond.", "The joined cell has rearranged, moving an atom of La in LaPt₂ by 2.5 Å, and another search could end elsewhere.", "The crystals have begun to react or mix, and the values include that. These atoms have lost at least half of their shortest bonds to their own crystal, and are bonded to the other: 1 La of LaPt₂ (from Pt to S).", "Alone, the slab of LaPt₂ has rearranged, moving an atom of La by 2.6 Å, much as in the joined cell. Its bare levels are that slab's, and the work is measured against it.", "In the joined cell, through much of the slab of LaPt₂, some distances between neighbours have changed by about 0.3 Å beyond any strain, so it may no longer have the structure that is named."]}, "run_times": ["structure search with the learned potential PET-MAD and D3 (130 atoms): 372 s on 16 vCPUs (AMD EPYC).", "r²SCAN+rVV10 potentials and edges of a bulk crystal in our DFT code (14 atoms): 10 s on 16 vCPUs (AMD EPYC).", "HSE06 band edges of a bulk crystal in our DFT code (14 atoms): 12 s on 16 vCPUs (AMD EPYC).", "r²SCAN+rVV10 relaxation of a slab in our DFT code, 4 runs (60 to 130 atoms): 54 to 420 s each on 16 vCPUs (AMD EPYC, Intel Xeon).", "r²SCAN+rVV10 single point of a slab in our DFT code, 4 runs (60 to 130 atoms): 71 to 697 s each on 16 vCPUs (AMD EPYC, Intel Xeon).", "r²SCAN+rVV10 relaxation of a slab in our DFT code, 3 runs (60 to 130 atoms): 243 to 1,219 s each on 16 vCPUs (AMD EPYC).", "r²SCAN+rVV10 single point of a slab in our DFT code, 3 runs (60 to 130 atoms): 400 to 3,147 s each on 16 vCPUs (AMD EPYC)."]}